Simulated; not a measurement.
{"material": "F-43m GaP(110) on P2/c Lu₂WO₆(001)", "family": "junctions of semiconductors and insulators", "design": {"substrate": "Lu2WO6", "film": "GaP", "fit": 1}, "method": "One abrupt interface between two stoichiometric slabs in vacuum, at 0 K, with the film strained to the substrate. Indices are on the axes of each space group's standard setting. Each crystal was relaxed beforehand in r²SCAN+rVV10 in VASP. The learned potential PET-MAD ranked its faces and endings, and with D3 chose the arrangement, and but for magnetic metals and some other magnets set the film's thinning and inner displacements and each slab's far face, which DFT holds as they are. r²SCAN+rVV10 in our DFT code (PAW, 480 eV, dipole correction) relaxed up to 6 Å on each side of the interface, and the same atoms of each slab alone, for up to three pairs of endings. The values are those of the pair with the highest work of separation less the cost of its two cuts, which is the potential's less what the bare slabs gain in DFT. Band edges are those of the unstrained bulk crystals in HSE06, plus any spin–orbit shift from r²SCAN in VASP, lined up by the atoms' potentials in each slab's middle, and followed to the interface along any field there.", "check_against_measurements": {"summary": "The valence offsets were compared with published measurements on 103 pairs, whatever face was measured, and the conduction offsets on 40, many of them derived from measured gaps. They were 0.91 and 0.93 eV off (root mean square). Half of the valence offsets were within 0.38 eV, but 19 missed by over 1 eV, and the worst by 3.9 eV. Sorted afterwards, those with a face that is said to be made neutral by a partly filled plane, or with a warning of a field, did no better than predicting no change, and those with a gap of over 6 eV were about 1.2 eV off. The work and the dipole are unchecked. About a fifth of the library was added after this comparison: most of its magnets, ordered alloys and semimetals, every crystal of over 24 atoms, and those with Pr, Nd or a noble gas.", "properties": {"valence offset": {"bar": "missed, with a mean error in a change of 0.92 eV, against a bar of 0.35 and 1.76 for predicting no change", "least_change_taken_as_resolved": "0.95 eV"}, "conduction offset": {"bar": "missed, with a mean error in a change of 0.70 eV, against a bar of 0.35 and 1.42 for predicting no change", "least_change_taken_as_resolved": "0.95 eV"}}}, "known_limit": "Where our DFT code holds a lanthanide's 4f shell in the core, it uses pslibrary's PAW files with an added f projector. That projector was set by agreement with VASP, so a repeat in VASP isn't wholly independent. Our DFT code often warns that a k-mesh, which is shifted off Γ, lacks the crystal's symmetry. For 107 bulk crystals with that warning, the HSE06 gaps were within 0.1 eV of VASP's. Its effect on the slabs is untested.", "warnings": ["The 4f electrons of Lu are held in the core, as for a trivalent atom, by pslibrary's PAW files with an added f projector that was set by agreement with VASP.", "Only those faces of Lu₂WO₆ that have small cells were tried, so it may have one of lower energy.", "Nothing tests how far the two crystals would react in time, or whether this interface could be grown. Other faces, endings or oxygen contents can give very different values."], "substrate": {"formula": "Lu2WO6", "space_group": "P2/c", "lattice_lengths_A": [7.454, 5.209, 11.105], "face": "(001)", "cells_in_the_ending": 1, "outer_planes_before_relaxing": "LuO₂, WO₂ at 0.6 Å, Lu₂O₂ at 2.0 Å, O₂ at 2.4 Å", "on_the_relaxed_bare_face": "each element's outermost atom lies at a depth of 0.0 Å for O, 0.3 Å for Lu and 0.7 Å for W", "hse06_gap_eV": 4.74, "r2scan_rvv10_gap_without_spin_orbit_coupling_eV": 3.73, "spin_orbit_coupling_included": true, "bare_ionisation_energy_eV": 7.79, "bare_electron_affinity_eV": 3.05}, "film": {"formula": "GaP", "space_group": "F-43m", "lattice_lengths_A": [5.434, 5.434, 5.434], "face": "(110)", "cells_in_the_ending": 1, "outer_planes_before_relaxing": "GaP, GaP at 1.9 Å", "on_the_relaxed_bare_face": "each element's outermost atom lies at a depth of 0.0 Å for P and 0.6 Å for Ga", "note": "The lattice lengths are the unstrained crystal's, and the bare levels the strained film's.", "hse06_gap_eV": 2.21, "r2scan_rvv10_gap_without_spin_orbit_coupling_eV": 1.79, "spin_orbit_coupling_included": true, "bare_ionisation_energy_eV": 5.64, "bare_electron_affinity_eV": 3.43}, "fit": "2 cells of GaP(110) on 1 of Lu₂WO₆(001), with [001] along [010], in 38.8 Å² and 112 atoms; the film is strained by −3.0% and −4.2% in the plane and +2.4% along its normal", "values": {"valence_offset_eV": 3.11, "conduction_offset_eV": 0.58, "work_of_separation_J_per_m2": 1.43, "shortest_distance_across_A": 1.87, "interface_dipole_eV": 0.96, "alignment": "staggered (type II), with the lower conduction edge in Lu₂WO₆ and the higher valence edge in GaP"}, "standard_errors": {"work_of_separation_J_per_m2": 0.08, "valence_offset_eV": 0.27, "conduction_offset_eV": 0.27, "interface_dipole_eV": 0.12, "shortest_distance_across_A": 0.01}, "definitions": {"valence_offset_eV": "The film's valence edge less the substrate's.", "conduction_offset_eV": "The film's conduction edge less the substrate's.", "work_of_separation_J_per_m2": "The energy to part the interface into two relaxed slabs, with the film still strained.", "shortest_distance_across_A": "The shortest distance between an atom of the substrate and one of the film.", "interface_dipole_eV": "How far joining raises the film's levels against the substrate's, from where a common vacuum level puts them.", "standard_errors": "Rough allowances for tied endings, a field in a slab, charge in r²SCAN's bands or a semimetal's gap on the k-mesh. They aren't statistical, and leave out the method's own error."}, "search": ["the learned potential PET-MAD, with D3's dispersion, relaxed 32 placings of 2 pairs of endings, and has a work of separation of 1.40 J/m² for this one", "Lu₂WO₆ ends, before relaxing and in one cell of its face, in LuO₂, WO₂ at 0.6 Å, Lu₂O₂ at 2.0 Å, O₂ at 2.4 Å", "GaP ends, before relaxing and in one cell of its face, in GaP, GaP at 1.9 Å"], "other_endings": ["in the same DFT with Lu₂WO₆ ending in O, LuO at 1.3 Å, WO₂ at 1.7 Å, Lu₂O₂ at 3.1 Å (the cut goes through a plane of LuO₂, and leaves it partly filled, with O), which ranks 0.09 J/m² behind: valence offset +3.64 eV, conduction offset +1.11 eV, dipole +1.20 eV and work of separation 1.26 J/m², with a bare ionisation energy of 8.09 eV for Lu₂WO₆ and Ga–O nearest across (its joined cell's furthest atom, of O, moved 1.76 Å; less sure, for a rearranged joined cell)", "another pair of endings ties with the first, in this ranking or in the potential's alone, so its values could have come first"], "bonding": "shortest distance across 1.87 Å (Ga–O, the film's atom first); contacts within 1.17 times their covalent radii and 0.7 Å of both atoms' shortest: Ga–O 5.2 per nm² at 1.87–2.07 Å, P–W 2.6 per nm² at 2.62 Å, P–Lu 2.6 per nm² at 2.63 Å", "structure": {"cell_A": [[5.209, 0.0, 0.0], [0.0, 7.454, 0.0], [0.0, 0.0, 53.76]], "symbols": "O O Lu O W O O O Lu Lu O O W O O Lu O O O O Lu O W O O O Lu Lu O O W O O Lu O O O O Lu O W O O O Lu Lu O O W O O Lu O O O O Lu O W O O O Lu Lu O O W O O Lu O O Ga P Ga P Ga P Ga P Ga P Ga P Ga P Ga P Ga P Ga P Ga P Ga P Ga P Ga P Ga P Ga P Ga P Ga P Ga P Ga P", "substrate_atoms": 72, "positions_from_the_learned_potential_A": [[3.69, 3.15, 7.04], [5.04, 6.75, 6.94], [1.86, 3.94, 7.18], [2.34, 6.14, 7.2], [1.25, 0.18, 7.58], [1.17, 1.78, 6.8], [0.28, 4.49, 8.71], [2.74, 0.7, 8.81], [4.2, 2.48, 8.92], [3.92, 6.09, 8.83], [2.71, 4.09, 9.24], [0.21, 0.38, 9.16], [1.25, 4.48, 10.48], [0.75, 2.71, 10.45], [2.4, 6.12, 10.54], [1.68, 0.71, 10.84], [5.02, 5.59, 10.87], [3.38, 2.05, 11.15], [1.82, 4.29, 12.24], [0.17, 0.74, 12.43], [3.57, 5.61, 12.53], [2.8, 0.18, 12.8], [3.93, 1.84, 12.9], [4.48, 3.6, 12.9], [5.02, 5.97, 14.11], [2.5, 2.25, 14.15], [0.96, 3.88, 14.37], [1.24, 0.15, 14.37], [2.5, 5.51, 14.58], [5.02, 1.79, 14.63], [3.93, 5.92, 15.84], [4.48, 4.16, 15.84], [2.8, 0.12, 15.94], [3.57, 2.15, 16.21], [0.17, 7.02, 16.31], [1.82, 3.47, 16.5], [3.39, 5.72, 17.61], [5.04, 2.17, 17.79], [1.64, 7.04, 17.9], [2.41, 1.61, 18.17], [1.28, 3.27, 18.26], [0.73, 5.03, 18.26], [0.19, 7.4, 19.47], [2.7, 3.68, 19.52], [4.25, 5.31, 19.73], [3.97, 1.58, 19.73], [2.7, 6.94, 19.95], [0.19, 3.22, 19.99], [1.28, 7.35, 21.21], [0.73, 5.59, 21.21], [2.41, 1.55, 21.3], [1.64, 3.58, 21.57], [5.04, 0.99, 21.68], [3.39, 4.9, 21.86], [1.8, 7.15, 22.98], [0.18, 3.62, 23.19], [3.53, 1.01, 23.25], [2.82, 3.05, 23.55], [3.95, 4.7, 23.62], [4.47, 6.46, 23.65], [5.01, 1.46, 24.89], [2.44, 5.1, 24.86], [0.95, 6.74, 25.18], [1.31, 3.07, 25.17], [2.48, 0.99, 25.34], [4.96, 4.65, 25.39], [4.0, 1.44, 26.52], [4.35, 7.06, 26.51], [2.96, 2.97, 26.78], [3.4, 5.16, 26.87], [0.37, 2.39, 27.1], [1.61, 6.24, 27.32], [2.82, 4.6, 46.33], [1.66, 2.74, 46.96], [0.6, 2.74, 44.84], [4.46, 4.61, 44.72], [3.18, 4.61, 42.76], [1.83, 2.75, 42.81], [0.6, 2.75, 40.82], [4.46, 4.61, 40.82], [3.2, 4.61, 38.85], [1.86, 2.75, 38.85], [0.6, 2.75, 36.88], [4.46, 4.61, 36.88], [3.2, 4.61, 34.92], [1.86, 2.75, 34.92], [0.63, 2.74, 32.91], [4.47, 4.6, 33.0], [3.2, 4.64, 31.07], [1.88, 2.74, 30.92], [0.37, 2.69, 29.07], [4.5, 4.66, 29.2], [2.82, 0.88, 46.33], [1.66, 6.47, 46.96], [0.6, 6.47, 44.84], [4.46, 0.88, 44.72], [3.18, 0.88, 42.76], [1.83, 6.47, 42.81], [0.6, 6.47, 40.82], [4.46, 0.88, 40.82], [3.2, 0.88, 38.85], [1.86, 6.47, 38.85], [0.6, 6.47, 36.88], [4.46, 0.88, 36.88], [3.2, 0.88, 34.92], [1.86, 6.47, 34.92], [0.59, 6.47, 32.94], [4.48, 0.89, 32.97], [3.19, 0.87, 31.04], [1.84, 6.49, 30.99], [0.69, 6.48, 28.92], [4.33, 0.8, 29.02]], "relaxed_positions_A": [[3.69, 3.15, 7.04], [5.04, 6.75, 6.94], [1.86, 3.94, 7.18], [2.34, 6.14, 7.2], [1.25, 0.18, 7.58], [1.17, 1.78, 6.8], [0.28, 4.49, 8.71], [2.74, 0.7, 8.81], [4.2, 2.48, 8.92], [3.92, 6.09, 8.83], [2.71, 4.09, 9.24], [0.21, 0.38, 9.16], [1.25, 4.48, 10.48], [0.75, 2.71, 10.45], [2.4, 6.12, 10.54], [1.68, 0.71, 10.84], [5.02, 5.59, 10.87], [3.38, 2.05, 11.15], [1.82, 4.29, 12.24], [0.17, 0.74, 12.43], [3.57, 5.61, 12.53], [2.8, 0.18, 12.8], [3.93, 1.84, 12.9], [4.48, 3.6, 12.9], [5.02, 5.97, 14.11], [2.5, 2.25, 14.15], [0.96, 3.88, 14.37], [1.24, 0.15, 14.37], [2.5, 5.51, 14.58], [5.02, 1.79, 14.63], [3.93, 5.92, 15.84], [4.48, 4.16, 15.84], [2.8, 0.12, 15.94], [3.57, 2.15, 16.21], [0.17, 7.02, 16.31], [1.82, 3.47, 16.5], [3.39, 5.72, 17.61], [5.04, 2.17, 17.79], [1.64, 7.04, 17.9], [2.41, 1.61, 18.17], [1.28, 3.27, 18.26], [0.73, 5.03, 18.26], [0.19, 7.4, 19.47], [2.7, 3.68, 19.52], [4.25, 5.31, 19.73], [3.97, 1.58, 19.73], [2.7, 6.94, 19.95], [0.19, 3.22, 19.99], [1.28, 7.35, 21.21], [0.73, 5.59, 21.21], [2.41, 1.55, 21.3], [1.64, 3.58, 21.57], [5.04, 0.99, 21.68], [3.39, 4.9, 21.86], [1.8, 7.15, 22.97], [0.19, 3.62, 23.17], [3.53, 1.0, 23.24], [2.82, 3.04, 23.53], [3.95, 4.69, 23.62], [4.45, 6.46, 23.65], [5.01, 1.44, 24.84], [2.42, 5.09, 24.84], [0.93, 6.74, 25.16], [1.3, 3.05, 25.14], [2.48, 0.98, 25.28], [4.96, 4.65, 25.36], [3.98, 1.43, 26.48], [4.34, 7.05, 26.46], [2.95, 2.97, 26.72], [3.39, 5.16, 26.82], [0.33, 2.39, 27.02], [1.63, 6.25, 27.25], [2.82, 4.61, 46.33], [1.67, 2.74, 46.95], [0.61, 2.75, 44.83], [4.46, 4.61, 44.71], [3.19, 4.61, 42.75], [1.84, 2.75, 42.8], [0.61, 2.75, 40.81], [4.47, 4.61, 40.81], [3.21, 4.61, 38.84], [1.87, 2.75, 38.84], [0.61, 2.75, 36.88], [4.47, 4.61, 36.88], [3.21, 4.61, 34.91], [1.87, 2.75, 34.91], [0.64, 2.75, 32.9], [4.48, 4.6, 32.98], [3.21, 4.65, 31.04], [1.9, 2.75, 30.9], [0.39, 2.7, 29.07], [4.5, 4.67, 29.15], [2.82, 0.88, 46.33], [1.67, 6.47, 46.95], [0.61, 6.47, 44.83], [4.46, 0.88, 44.71], [3.19, 0.89, 42.75], [1.84, 6.48, 42.8], [0.61, 6.48, 40.81], [4.47, 0.89, 40.81], [3.21, 0.89, 38.84], [1.87, 6.48, 38.84], [0.61, 6.48, 36.88], [4.47, 0.89, 36.88], [3.21, 0.89, 34.91], [1.87, 6.48, 34.91], [0.6, 6.47, 32.93], [4.48, 0.9, 32.95], [3.2, 0.86, 31.01], [1.84, 6.49, 30.95], [0.71, 6.48, 28.87], [4.37, 0.8, 28.99]], "largest_force_eV_per_A": 0.011}, "run_times": ["structure search with the learned potential PET-MAD and D3 (112 atoms): 562 s on 16 vCPUs (AMD EPYC).", "r²SCAN+rVV10 potentials and edges of a bulk crystal in our DFT code (36 atoms): 31 s on 16 vCPUs (AMD EPYC).", "HSE06 band edges of a bulk crystal in our DFT code (36 atoms): 98 s on 60 vCPUs (AMD EPYC).", "r²SCAN+rVV10 potentials and edges of a bulk crystal in our DFT code (2 atoms): 3 s on 16 vCPUs (AMD EPYC).", "HSE06 band edges of a bulk crystal in our DFT code (2 atoms): 8 s on 16 vCPUs (Intel Xeon).", "r²SCAN+rVV10 relaxation of a slab in our DFT code, 4 runs (72 to 112 atoms): 168 to 1,701 s each on 16 vCPUs (AMD EPYC, Intel Xeon).", "r²SCAN+rVV10 single point of a slab in our DFT code, 4 runs (72 to 112 atoms): 75 to 763 s each on 16 vCPUs (AMD EPYC, Intel Xeon).", "r²SCAN+rVV10 relaxation of a slab in our DFT code (40 atoms): 24 s on 16 vCPUs (AMD EPYC).", "r²SCAN+rVV10 single point of a slab in our DFT code (40 atoms): 31 s on 16 vCPUs (Intel Xeon)."]}